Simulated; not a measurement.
{"formula": "Zr2Mn3Ga", "space_group": "P6_3/mmc", "property": "Bader charges", "method": {"name": "r²SCAN, with Bader's analysis of the density", "program": "our DFT code", "known_error": "In our tests on over 100 crystals, our DFT code's and VASP's mean charges of an element differed by 0.01 e in the median, and by about 0.3 e at most, in perchlorates, where our DFT code's match a calculation with all the electrons."}, "notes": ["A Bader charge is not an oxidation state: in a salt it's usually smaller, and in an alloy it also counts how the atoms share the space.", "Our own script averages the atoms' charges, and gives any maximum of the density on a bond between two like atoms of a non-metal or metalloid to those atoms.", "Electrons between the atoms, as in an electride, count as an atom's unless the density has a maximum there.", "The remaining notes are on the crystal's structure and ground state.", "A non-collinear magnetic order, of which none was calculated, may be lower.", "r²SCAN can give a metal moments that are too large, or that the real one lacks, and can choose the wrong order.", "r²SCAN's large moments on Mn made several metals' volumes over 5% too large in our tests."], "caution": "The crystal's structure or ground state is in some doubt; see the notes after the results.", "structure": {"cell": {"a": 5.298, "c": 8.395}, "sites": [["Zr", "4f", "1/3", "2/3", 0.053], ["Mn", "6h", 0.8303, 0.6606, 0.25], ["Ga", "2a", 0, 0, 0]], "relaxed_in": "r²SCAN", "starting_structure": "a guess, made by putting other elements into another crystal's structure, and relaxing or resizing it with learned potentials"}, "values": {"mean_charges_e": {"Zr": 1.14, "Mn": -0.41, "Ga": -1.05}, "mean_basin_volumes_Å3": {"Zr": 16.6, "Mn": 16.5, "Ga": 19.2}}, "ground_state": {"method": "r²SCAN", "program": "our DFT code", "energy_above_hull_meV_per_atom": 5, "magnetic_order": "antiferromagnetic"}, "notes_on_the_results": {"notes": ["The remaining notes are on the crystal's structure and ground state.", "In its magnetic order, a distortion strains the crystal by up to 0.2% and shifts atoms by up to 0.05 Å, which is averaged out in the structure that is given."]}, "run_times": {"this_property": ["Our DFT code, r²SCAN single point with Bader charges (24 atoms, 300 k-points, spin-polarised): 85 s on 16 vCPUs (AMD EPYC)."]}}